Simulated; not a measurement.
{"property": "energy of slip along a plane", "host": "GaSb", "host_structure": "zinc-blende", "slip": "slip by 1/2[1 1 0] on (0 0 1)", "series": ["The slip by 1/2[1 1 0] on (0 0 1) in zinc-blende crystals", "Slip in zinc-blende GaSb"], "definition": "It's the generalised stacking-fault energy: the excess over the perfect crystal, for each unit of area, as the crystal above a plane slips on that below. Its highest value is the unstable fault energy, and isn't a dislocation's Peierls barrier. On the straight path the atoms and the cell relax only along the normal. Its second half mirrors its first. No atom relaxes along the vector, and the plane keeps its smallest cell, so a lower route may exist. Where the plane has unlike gaps between its layers of atoms, the curve is for one of them, which the structure shows.", "method": "r²SCAN, with plane waves and PAW, in a leaning periodic cell of 14 atoms with no vacuum, and one slip plane in its 21 Å. The learned potential PET-MAD mapped 165 shifts, up to 1.5 Å to either side of the straight path. It found no route over 4% lower, and r²SCAN's top fell by under 2% when it was shaken and freed sideways. The plane waves faded out smoothly about a cutoff of 360 eV, with Gaussian smearing of 0.05 eV, and energies are taken to zero width. It was relaxed on 6×6×1 k-points, and its energy is on 11×11×1 (generalised). The DFT code's search for lower electronic states ran on each final structure, and included magnetic ones. HSE06, PBEsol and LDA repeated the highest points as single points on r²SCAN's structures, at 300, 300 and 300 eV. The structures were scaled by 0.997 for PBEsol and 0.986 for LDA, which brings the pure host to that functional's own volume. HSE06 took the coarser mesh, and its energies add r²SCAN's change from that to the finer one. There is no spin–orbit coupling, and no vibration or temperature. Neighbours are listed out to 3.24 Å, or to 1.22 times the nearest one's distance if that is more.", "known_errors": "The energy of slip hasn't been checked against measurements. Cells half as long again moved six curves' tops by 0.3% on average. A search on a wider grid, with about four times the points, found no lower unbroken path for any of 20 curves drawn at random.", "geometry_r2SCAN": {"vector_in_the_printed_cells_ang": [0.0, 4.336, 0.0], "its_length_ang": 4.336, "gap_between_the_atomic_planes_ang": 1.533}, "straight_path": {"highest_energy_mJ_per_m2": {"r2SCAN": 1620, "HSE06": 1675, "PBEsol": 1323, "LDA": 1388}, "agreement": "The methods agree on the sign. They span 352, or 23% of their mean size.", "its_share_of_the_vector": 0.5, "steepest_slope_r2SCAN_GPa": 13.86, "curve_r2SCAN": {"share_of_the_vector": [0.062, 0.125, 0.188, 0.25, 0.312, 0.375, 0.438, 0.5], "energy_mJ_per_m2": [35.7, 150, 343, 615, 954, 1306, 1536, 1620], "restoring_stress_GPa": [2.8, 5.66, 8.57, 11.35, 13.41, 10.45, 5.87, 0.0], "expansion_along_the_normal_ang": [0.0, 0.0, 0.0, 0.01, 0.03, 0.24, 0.29, 0.38], "gap_on_the_mesh_eV": [0.72, 0.55, 0.35, 0.15, 0.0, 0.0, 0.0, 0.0], "shortest_distance_across_the_plane_ang": ["Sb–Ga 2.66", "Sb–Ga 2.68", "Sb–Ga 2.72", "Sb–Ga 2.77", "Sb–Ga 2.85", "Sb–Ga 3.03", "Sb–Ga 3.18", "Sb–Ga 3.38"]}, "at_the_highest_point_r2SCAN": {"on_the_coarser_mesh_mJ_per_m2": 1598, "nearest_inequivalent_atoms": [{"element": "Sb", "height_ang": -3.91, "neighbours_ang": "2 Ga at 2.658, 2 Ga at 2.673", "bader_charge_e": -0.36}, {"element": "Ga", "height_ang": -2.35, "neighbours_ang": "2 Sb at 2.673, 2 Sb at 2.718", "bader_charge_e": 0.34}, {"element": "Sb", "height_ang": -0.71, "neighbours_ang": "2 Ga at 2.718", "bader_charge_e": -0.31}, {"element": "Ga", "height_ang": 0.71, "neighbours_ang": "2 Sb at 2.845, 4 Sb at 3.377", "bader_charge_e": 0.3}, {"element": "Sb", "height_ang": 2.55, "neighbours_ang": "2 Ga at 2.658, 2 Ga at 2.845", "bader_charge_e": -0.32}, {"element": "Ga", "height_ang": 4.09, "neighbours_ang": "2 Sb at 2.658, 2 Sb at 2.669", "bader_charge_e": 0.33}], "cell_ang": [[4.336, 0.0, 0.0], [0.0, 4.336, 0.0], [-2.168, 0.0, 21.838]], "atoms_ang": ["Ga 2.168 2.168 0.567", "Sb 2.168 0.000 2.107", "Ga 0.000 0.000 3.643", "Sb 0.000 2.168 5.180", "Ga 2.168 2.168 6.744", "Sb 2.168 0.000 8.383", "Ga 0.000 2.168 9.797", "Sb 0.000 0.000 11.639", "Ga 2.168 0.000 13.177", "Sb 2.168 2.168 14.733", "Ga 0.000 2.168 16.260", "Sb 0.000 0.000 17.806", "Ga 2.168 0.000 19.334", "Sb 2.168 2.168 20.877"]}}, "perfect_crystal_r2SCAN": {"space_group": "F-43m (216)", "unstrained_cell_to_which_the_indices_refer": {"a_ang": 6.132, "b_ang": 6.132, "c_ang": 6.132, "alpha": 90.0, "beta": 90.0, "gamma": 90.0}, "bulk_modulus_at_fixed_shape_and_sites_GPa": 54, "unstrained_gap_eV": 0.42, "atoms": [{"element": "Ga", "neighbours_ang": "4 Sb at 2.655", "bader_charge_e": 0.38}, {"element": "Sb", "neighbours_ang": "4 Ga at 2.655", "bader_charge_e": -0.38}]}, "run_times": ["r²SCAN relaxation of the perfect crystal, in the DFT code (2 atoms): 9 s on 8 vCPUs (AMD EPYC).", "a search of paths of slip on the learned potential PET-MAD (8 atoms): 26 s on 16 vCPUs (AMD EPYC).", "r²SCAN single points of the perfect crystal, in the DFT code (14 atoms): 211 s on 8 vCPUs (Intel Xeon).", "r²SCAN relaxations and single points along a slip, in the DFT code, 2 runs (14 atoms): 76 to 300 s each on 16 vCPUs (AMD EPYC, AMD EPYC 9755).", "HSE06 single points on r²SCAN's structures, in the DFT code (14 atoms): 281 s on 16 vCPUs (Intel Xeon 6975P-C).", "PBEsol search for the perfect crystal's volume, in the DFT code (2 atoms): 5 s on 8 vCPUs (AMD EPYC).", "PBEsol single points on r²SCAN's structures, in the DFT code (14 atoms): 46 s on 16 vCPUs (Intel Xeon 6975P-C).", "LDA search for the perfect crystal's volume, in the DFT code (2 atoms): 4 s on 8 vCPUs (AMD EPYC).", "LDA single points on r²SCAN's structures, in the DFT code (14 atoms): 61 s on 16 vCPUs (Intel Xeon)."]}